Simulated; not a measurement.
{"formula": "Cs2Cr2O7", "space_group": "C2/c", "property": "orbital make-up of the electronic states", "method": {"name": "r²SCAN, with Löwdin's projections of the states", "program": "our DFT code", "known_error": "In our tests on 61 crystals, our DFT code and VASP agreed within 0.05 eV on a centre and 1 point on a share nine times in ten, but another choice of orbitals often changes a share by 10 to 60% of itself, and typically moves a centre by 0.1 eV, or by 0.3 for an early metal's d and 0.7 for a metal's p."}, "notes": ["Our DFT code projects the states on free atoms' orbitals, made orthogonal by Löwdin's method, and our own script averages over energy, so counts and shares are approximate.", "A shell's centre is the mean energy of the middle 80% of its filled states, over all its element's atoms, and its marks are the means around their 10% and 90% points. Its count includes its share of the bonds, so a formally empty shell has one too.", "What a shell has below the lowest energy that is counted, as in the 2s bands of N, O and F, is left out, so its count can be short.", "Energies are from the valence-band top, and states are counted down to −12 eV, or −17 for Cs 5p. A shell may have gaps between its marks, so its centre is a mean and needn't be a level. Weight in a distant band can pull a mark far out, and the centre too.", "The shares of the highest filled and the lowest empty state are means over any states that are degenerate with them. Those within 0.3 eV can differ, since a flatter band nearby can outweigh that state.", "The rest of the states lies in shells that aren't named, such as most elements' outer s, or in no orbital, as between the atoms. Most metals' empty p shells aren't projected on, so their neighbours' counts and shares take in part of that weight.", "The empty d shell of Cs isn't projected on, so the other atoms' shares take in part of that weight.", "These states are calculated without spin–orbit coupling, which would split Cs 5p.", "The remaining notes are on the crystal's structure and ground state.", "In a chromate or an alkali metal's vanadate, the gap in r²SCAN can be too wide, as four were by 15 to 23% in our tests."], "values": {"filled_shells": {"Cs 5p": {"electrons_per_atom": 5.9, "centre_eV": -5.47, "lower_mark_eV": -5.8, "upper_mark_eV": -4.2}, "Cr 3d": {"electrons_per_atom": 3.9, "centre_eV": -3.25, "lower_mark_eV": -4.2, "upper_mark_eV": -2.5}, "O 2p": {"electrons_per_atom": 4.7, "centre_eV": -1.77, "lower_mark_eV": -3.7, "upper_mark_eV": -0.2}}, "shares_within_0.3_eV_of_the_valence_band_top_percent": {"O 2p": 98, "the rest": 2}, "shares_within_0.3_eV_of_the_conduction_band_bottom_percent": {"Cr 3d": 55, "O 2p": 39, "the rest": 6}, "shares_of_the_highest_filled_state_percent": {"O 2p": 98, "the rest": 2}, "shares_of_the_lowest_empty_state_percent": {"Cr 3d": 55, "O 2p": 37, "the rest": 9}}, "structure": {"cell": {"a": 13.818, "b": 7.901, "c": 8.075, "beta": 91.06}, "sites": [["Cs", "8f", 0.1453, 0.1469, 0.3397], ["Cr", "8f", 0.0983, 0.3301, 0.8486], ["O", "4e", 0, 0.5636, 0.25], ["O", "8f", 0.0584, 0.2063, 0.9905], ["O", "8f", 0.1519, 0.2161, 0.7125], ["O", "8f", 0.1727, 0.467, 0.9242]], "relaxed_in": "r²SCAN", "starting_structure": "a guess, made by putting other elements into another crystal's structure, and relaxing or resizing it with learned potentials"}, "ground_state": {"method": "r²SCAN", "program": "our DFT code", "energy_above_hull_meV_per_atom": 0, "magnetic_order": "none"}, "notes_on_the_results": {"notes": ["The highest energy at which Cs 5p holds most of the states is −5.10 eV, and the next band begins 0.75 eV above that."]}, "run_times": {"this_property": ["Our DFT code, r²SCAN single point with density of states (22 atoms, 48 k-points, 448-point k-mesh for the density of states): 84 s on 16 vCPUs (Intel Xeon)."]}}